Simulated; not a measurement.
{"formula": "Sb8S9", "space_group": "R-3m", "property": "phonon spectrum", "method": {"name": "harmonic phonons by finite displacements in r²SCAN+rVV10", "program": "Our DFT code for the forces and phonopy 4.13 for the interpolation, with our own scripts for the force constants and sums", "known_error": "In our tests of r²SCAN, 11 of 136 crystals with a measured structure had an imaginary mode, and in 7 crystals whose lowest mode was at 20i to 73i cm⁻¹, VASP's lay within 9 cm⁻¹ of it."}, "notes": ["The force constants are from frozen waves at 4 distinct wavevectors, on a superlattice that is at least 7 Å across.", "The electrons are smeared by 0.15 eV, which weakens any anomaly that comes from the Fermi surface.", "The zone's boundary is listed only where a wave doubles the cell.", "In a metal an imaginary mode can depend on the functional: in our test on a compound without moments, one of about 70i cm⁻¹ in r²SCAN was a real 75 in PBEsol.", "The k-points can move a metal's low modes far: in our tests a denser mesh raised one by half in one metal, and made a large imaginary one real in another.", "The dispersion's lines are in the reciprocal axes of the conventional cell, and run from Γ up to the wave that doubles the primitive cell. A point with * is interpolated, which is least sure for the lowest branches, and can make a real mode imaginary. On a superlattice under 10 Å across, a low mode with * can be off by half or more, as one was in our test of HfVGe.", "A negative frequency is an imaginary one.", "Wavevectors q are in the reciprocal axes of the conventional cell.", "The values leave out spin–orbit coupling."], "caution": "Some of these results are doubtful; see the notes after them.", "values": {"has_imaginary_modes": true, "most_imaginary_frequency_cm-1": -73, "most_imaginary_at": "q = (0, 1/2, 1)", "highest_frequency_cm-1": 283, "optical_frequencies_at_gamma_cm-1": [14, 14, 15, 15, 21, 21, 22, 24, 35, 49, 49, 50, 50, 50, 50, 71, 71, 86, 86, 94, 94, 97, 100, 102, 159, 159, 185, 185, 188, 188, 192, 192, 202, 216, 216, 217, 217, 218, 218, 239, 248, 250, 256, 265, 272, 279, 280, 283], "frequencies_at_zone_boundary_cm-1": {"q = (1/2, 0, 1/2)": [-73, -63, -62, -37, 15, 21, 46, 50, 64, 66, 66, 66, 71, 72, 72, 79, 80, 80, 88, 92, 97, 128, 129, 130, 135, 136, 136, 144, 150, 156, 165, 175, 176, 178, 180, 180, 183, 189, 191, 209, 210, 212, 220, 221, 225, 240, 240, 243, 244, 249, 251], "q = (0, 1/2, 1)": [-73, -62, -62, -36, -6, 25, 46, 50, 64, 65, 66, 66, 71, 72, 72, 79, 80, 80, 88, 92, 97, 128, 129, 130, 135, 136, 136, 144, 150, 156, 165, 175, 176, 178, 180, 180, 183, 189, 191, 209, 210, 212, 220, 221, 225, 240, 240, 243, 244, 249, 251], "q = (0, 0, 3/2)": [8, 8, 9, 9, 11, 13, 16, 16, 21, 21, 31, 32, 49, 49, 50, 50, 50, 50, 71, 71, 86, 86, 94, 94, 97, 99, 103, 159, 159, 185, 185, 188, 188, 192, 192, 198, 216, 216, 217, 217, 218, 218, 245, 248, 250, 259, 263, 272, 279, 280, 283]}, "dispersion_cm-1": {"(ζ, 0, 0)": {"ζ = 0": [0, 0, 0, 14, 14, 15, 15, 21, 21, 22, 24, 35, 49, 49, 50, 50, 50, 50, 71, 71, 86, 86, 93, 93, 97, 100, 102, 159, 159, 185, 185, 188, 188, 193, 193, 202, 216, 216, 217, 217, 218, 218, 239, 248, 250, 256, 265, 272, 279, 280, 283], "ζ = 3/4*": [-3, 14, 23, 28, 35, 49, 49, 50, 51, 53, 53, 57, 59, 61, 64, 89, 90, 91, 118, 118, 119, 139, 143, 148, 158, 161, 161, 162, 163, 164, 165, 167, 169, 172, 174, 184, 185, 186, 192, 197, 198, 200, 212, 215, 218, 245, 247, 252, 254, 257, 258], "ζ = 3/2": [-73, -62, -62, -36, -6, 25, 46, 50, 64, 65, 66, 66, 71, 72, 72, 79, 80, 80, 88, 92, 97, 128, 129, 130, 135, 136, 136, 144, 150, 156, 165, 175, 176, 178, 180, 180, 183, 189, 191, 209, 210, 212, 220, 221, 225, 240, 240, 243, 244, 249, 251]}, "(ζ, ζ, 0)": {"ζ = 0": [0, 0, 0, 14, 14, 15, 15, 21, 21, 22, 24, 35, 49, 49, 50, 50, 50, 50, 71, 71, 86, 86, 93, 93, 97, 100, 102, 159, 159, 185, 185, 188, 188, 193, 193, 202, 216, 216, 217, 217, 218, 218, 239, 248, 250, 256, 265, 272, 279, 280, 283], "ζ = 1/3*": [46, 46, 49, 49, 50, 51, 52, 52, 77, 87, 87, 87, 87, 91, 93, 110, 111, 111, 123, 124, 124, 153, 153, 153, 154, 154, 158, 159, 165, 165, 173, 177, 177, 178, 178, 178, 179, 179, 180, 180, 180, 182, 182, 183, 183, 213, 214, 225, 225, 226, 226], "ζ = 1/2": [-73, -62, -62, -36, -6, 25, 46, 50, 64, 65, 66, 66, 71, 72, 72, 79, 80, 80, 88, 92, 97, 128, 129, 130, 135, 136, 136, 144, 150, 156, 165, 175, 176, 178, 180, 180, 183, 189, 191, 209, 210, 212, 220, 221, 225, 240, 240, 243, 244, 249, 251]}, "(0, 0, ζ)": {"ζ = 0": [0, 0, 0, 14, 14, 15, 15, 21, 21, 22, 24, 35, 49, 49, 50, 50, 50, 50, 71, 71, 86, 86, 93, 93, 97, 100, 102, 159, 159, 185, 185, 188, 188, 193, 193, 202, 216, 216, 217, 217, 218, 218, 239, 248, 250, 256, 265, 272, 279, 280, 283], "ζ = 3/4*": [5, 5, 6, 12, 12, 16, 16, 18, 21, 21, 28, 34, 49, 49, 50, 50, 50, 50, 71, 71, 86, 86, 94, 94, 97, 99, 103, 159, 159, 185, 185, 188, 188, 193, 193, 200, 216, 216, 217, 217, 218, 218, 242, 248, 250, 257, 264, 272, 279, 280, 283], "ζ = 3/2": [8, 8, 9, 9, 11, 13, 16, 16, 21, 21, 31, 32, 49, 49, 50, 50, 50, 50, 71, 71, 86, 86, 94, 94, 97, 99, 103, 159, 159, 185, 185, 188, 188, 192, 192, 198, 216, 216, 217, 217, 218, 218, 245, 248, 250, 259, 263, 272, 279, 280, 283]}}, "density_of_states": {"bin_width_cm-1": 20, "percent_of_modes": [2, 5, 10, 10, 6, 4, 9, 8, 12, 13, 7, 6, 6, 1, 0], "percent_imaginary": 2.6}, "mean_frequency_cm-1": null, "zero_point_energy_meV_per_atom": null, "vibrational_entropy_J_per_K_mol_atoms": null, "isochoric_heat_capacity_J_per_K_mol_atoms": null}, "structure": {"cell": {"a": 3.933, "c": 96.807}, "sites": [["Sb", "6c", 0, 0, 0.1132], ["Sb", "6c", 0, 0, 0.1754], ["Sb", "6c", 0, 0, 0.3518], ["Sb", "6c", 0, 0, 0.4096], ["S", "3a", 0, 0, 0], ["S", "6c", 0, 0, 0.0619], ["S", "6c", 0, 0, 0.2384], ["S", "6c", 0, 0, 0.3003], ["S", "6c", 0, 0, 0.4612]], "relaxed_in": "r²SCAN+rVV10", "starting_structure": "a guess, made by putting other elements into another crystal's structure, and relaxing or resizing it with learned potentials"}, "ground_state": {"method": "r²SCAN+rVV10", "program": "our DFT code", "energy_above_hull_meV_per_atom": 79, "magnetic_order": "none"}, "notes_on_the_results": {"notes": ["The imaginary modes weren't calculated again with more k-points, although too few can make one where the bands are steep.", "There are imaginary modes at 2 of the 4 wavevectors that were calculated. The lowest calculated mode is 73i cm⁻¹ at q = (0, 1/2, 1). It has 54% of its kinetic energy on Sb and 46% on S. S moves furthest. So the crystal, as calculated, would distort at 0 K, unless zero-point motion prevents it. Heat can make such a structure stable, which harmonic phonons can't show.", "The sums over the modes don't count as values, since they need every mode to be real. With every imaginary mode, which is 2.6% of all, taken as a real one of the same size, the sums over the zone give a mean frequency of 137 cm⁻¹, a zero-point energy of 25.5 meV per atom, and at 298 K an entropy of 40.6 and a heat capacity of 23.8 J/(K·mol of atoms).", "It's calculated as a metal, without LO–TO splitting, so if the real crystal has a gap, the top of each band of modes may be too low.", "The remaining notes are on the crystal's structure and ground state.", "The crystal's relaxation moved far from the starting structure.", "Another structure of this formula, one built by analogy with a form of As₈S₉, in space group P2/c, made of separate Sb₄S₄ and Sb₄S₅ groups, lies 40 meV per atom below the crystal.", "The ground state's bands, in r²SCAN+rVV10, touch or overlap only slightly, and that functional can close a real gap."]}, "run_times": {"this_property": ["Our DFT code, r²SCAN+rVV10 single point, 64 runs: from 9 s (17 atoms, 200 k-points) to 79 s (34 atoms, 100 k-points) on 16 vCPUs (AMD EPYC), summing to 60 min.", "phonopy, phonon spectrum and thermal properties from given force constants (17 atoms): 2 s on 4 vCPUs (Intel Xeon).", "phonopy, phonon density of states from given force constants (17 atoms): 2 s on 4 vCPUs (Intel Xeon).", "phonopy, phonon dispersion from given force constants (17 atoms): 2 s on 4 vCPUs (Intel Xeon).", "Together these used 16 vCPU-hours."]}}